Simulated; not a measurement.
{"series": "Adsorption of single atoms on Ru(0001), with a full layer of H in fcc hollows", "what_changes": "the element", "about": "These values are gathered from the members' own records, and the series may have further members that aren't given here. A pair of members is compared in the methods that have both. The methods disagree on it if two put it in opposite orders, each by more than any stated margin, and it's otherwise too close to tell if one is within that margin. Signs are counted likewise. A percentage is null where the mean size is within the margin. Agreement between methods doesn't show that they're right.", "quantities": [{"quantity": "adsorption energy, in eV", "methods_and_checks": ["Plane-wave PAW DFT, with one adsorbate in a periodic slab's cell. A learned potential proposed the poses, r²SCAN+rVV10 relaxed the best, and the other functionals took its lowest structure, which they relaxed again on metals and left as it was elsewhere, so another form may be lower in them. Each value is for the lowest structure found in which the adsorbate stays whole, counted from the clean slab and the free adsorbate, and is negative for binding. A member that reacted in every start, or in effect in its lowest structure, is missing. Reactions weren't searched for and no barrier was calculated, so a member with no remark on a lower product may be only metastable too. Members can also differ in their cell, as each one's coverage shows, and unlike surfaces in their slab's thickness and in how fully they're ended."], "members": [{"member": "H", "note": "1.0 per nm²; H bonded to the surface's Ru at 1.59 Å; its class is unchecked against measurements", "r²SCAN+rVV10": -2.1, "rev-vdW-DF2": -2.15, "vdW-DF2": -1.97, "RPBE": -1.92}, {"member": "N", "note": "1.0 per nm²; N bonded to the surface's Ru at 1.95 Å; the search also met a lower product of a reaction, at -5.39 eV in r²SCAN+rVV10; its class is unchecked against measurements", "r²SCAN+rVV10": -4.06, "rev-vdW-DF2": -4.45, "vdW-DF2": -4.02, "RPBE": -3.99}, {"member": "O", "note": "1.0 per nm²; O bonded to the surface's Ru at 1.98 Å; the search also met a lower product of a reaction, at -4.90 eV in r²SCAN+rVV10; its class is unchecked against measurements", "r²SCAN+rVV10": -3.86, "rev-vdW-DF2": -4.15, "vdW-DF2": -3.77, "RPBE": -3.49}, {"member": "F", "note": "1.0 per nm²; F bonded to the surface's Ru at 1.99 Å; the search also met a lower product of a reaction, at -3.34 eV in r²SCAN+rVV10; its class is unchecked against measurements", "r²SCAN+rVV10": -2.86, "rev-vdW-DF2": -3.09, "vdW-DF2": -2.89, "RPBE": -2.61}, {"member": "S", "note": "1.0 per nm²; S bonded to the surface's Ru at 2.30 Å; its class is unchecked against measurements", "r²SCAN+rVV10": -4.34, "rev-vdW-DF2": -4.3, "vdW-DF2": -3.32, "RPBE": -3.74}, {"member": "Cl", "note": "1.0 per nm²; Cl bonded to the surface's Ru at 2.51 Å; its class is unchecked against measurements", "r²SCAN+rVV10": -2.47, "rev-vdW-DF2": -2.4, "vdW-DF2": -1.82, "RPBE": -1.87}, {"member": "Br", "note": "1.0 per nm²; Br bonded to the surface's Ru at 2.62 Å; its class is unchecked against measurements", "r²SCAN+rVV10": -2.43, "rev-vdW-DF2": -2.34, "vdW-DF2": -1.85, "RPBE": -1.74}], "agreement": {"margin": 0.05, "all methods": {"on_each_member's_sign": {"agree": 7, "disagree": 0}, "on_each_pair's_order": {"agree": 16, "disagree": 4, "too_close_to_tell": 1}}, "rev-vdW-DF2 against r²SCAN+rVV10": {"on_each_member's_sign": {"agree": 7, "disagree": 0}, "on_each_pair's_order": {"agree": 19, "disagree": 1, "too_close_to_tell": 1}, "mean_difference": -0.109, "mean_absolute_difference_as_percent_of_the_mean_size": 5.2, "mean_absolute_difference_in_changes_between_members_as_percent_of_their_mean_size": 21.4}, "vdW-DF2 against r²SCAN+rVV10": {"on_each_member's_sign": {"agree": 7, "disagree": 0}, "on_each_pair's_order": {"agree": 16, "disagree": 4, "too_close_to_tell": 1}, "mean_difference": 0.354, "mean_absolute_difference_as_percent_of_the_mean_size": 11.5, "mean_absolute_difference_in_changes_between_members_as_percent_of_their_mean_size": 42.7}, "RPBE against r²SCAN+rVV10": {"on_each_member's_sign": {"agree": 7, "disagree": 0}, "on_each_pair's_order": {"agree": 17, "disagree": 2, "too_close_to_tell": 2}, "mean_difference": 0.394, "mean_absolute_difference_as_percent_of_the_mean_size": 12.5, "mean_absolute_difference_in_changes_between_members_as_percent_of_their_mean_size": 26.8}}}]}